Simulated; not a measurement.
{"material": "P-4m2 AlGaAs₂(001) [zincblende (100)] on P-3m1 TiS₂(0001)", "family": "junctions of semiconductors and insulators", "design": {"substrate": "TiS2", "film": "AlGaAs2", "fit": 1}, "method": "One abrupt interface between two stoichiometric slabs in vacuum, at 0 K, with the film strained to the substrate. Indices are on the axes of each space group's standard setting. Each crystal was relaxed beforehand in r²SCAN+rVV10 in VASP. The learned potential PET-MAD ranked its faces and endings, and with D3 chose the arrangement, and but for magnetic metals and some other magnets set the film's thinning and inner displacements and each slab's far face, which DFT holds as they are. r²SCAN+rVV10 in our DFT code (PAW, 480 eV, dipole correction) relaxed up to 6 Å on each side of the interface, and the same atoms of each slab alone, for up to three pairs of endings. The values are those of the pair with the highest work of separation less the cost of its two cuts, which is the potential's less what the bare slabs gain in DFT. Band edges are those of the unstrained bulk crystals in HSE06, plus any spin–orbit shift from r²SCAN in VASP, lined up by the atoms' potentials in each slab's middle, and followed to the interface along any field there.", "check_against_measurements": {"summary": "The valence offsets were compared with published measurements on 103 pairs, whatever face was measured, and the conduction offsets on 40, many of them derived from measured gaps. They were 0.91 and 0.93 eV off (root mean square). Half of the valence offsets were within 0.38 eV, but 19 missed by over 1 eV, and the worst by 3.9 eV. Sorted afterwards, those with a face that is said to be made neutral by a partly filled plane, or with a warning of a field, did no better than predicting no change, and those with a gap of over 6 eV were about 1.2 eV off. The work and the dipole are unchecked. About a fifth of the library was added after this comparison: most of its magnets, ordered alloys and semimetals, every crystal of over 24 atoms, and those with Pr, Nd or a noble gas.", "properties": {"valence offset": {"bar": "missed, with a mean error in a change of 0.92 eV, against a bar of 0.35 and 1.76 for predicting no change", "least_change_taken_as_resolved": "0.95 eV"}, "conduction offset": {"bar": "missed, with a mean error in a change of 0.70 eV, against a bar of 0.35 and 1.42 for predicting no change", "least_change_taken_as_resolved": "0.95 eV"}}}, "warnings": ["Under this face, AlGaAs₂'s ordered cell has planes with unlike shares of Ga and Al, where a random alloy's are alike. So its bare levels and the values belong to this ordering and ending, and needn't be the alloy's.", "AlGaAs₂ is a small ordered cell, which stands for a crystal whose mixed atoms are usually disordered. Its gap and band edges may differ from a random one's by a few tenths of an eV.", "Nothing tests how far the two crystals would react in time, or whether this interface could be grown. Other faces, endings or oxygen contents can give very different values."], "caution": "Some of these results are doubtful; see the notes after them.", "substrate": {"formula": "TiS2", "space_group": "P-3m1", "lattice_lengths_A": [3.412, 3.412, 5.724], "face": "(0001)", "cells_in_the_ending": 1, "outer_planes_before_relaxing": "S, Ti at 1.4 Å, S at 2.8 Å", "on_the_relaxed_bare_face": "each element's outermost atom lies at a depth of 0.0 Å for S and 1.4 Å for Ti", "hse06_gap_eV": 0.61, "r2scan_rvv10_gap_without_spin_orbit_coupling_eV": 0.12, "spin_orbit_coupling_included": false, "bare_ionisation_energy_eV": 6.28, "bare_electron_affinity_eV": 5.67}, "film": {"formula": "AlGaAs2", "space_group": "P-4m2", "lattice_lengths_A": [3.996, 3.996, 5.672], "face": "(001)", "cells_in_the_ending": 2, "outer_planes_before_relaxing": "Ga, As₂ at 1.4 Å, Al₂ at 2.8 Å", "on_the_relaxed_bare_face": "each element's outermost atom lies at a depth of 0.0 Å for Ga, 0.1 Å for As and 1.5 Å for Al", "note": "The lattice lengths are the unstrained crystal's, and the bare levels the strained film's.", "hse06_gap_eV": 1.75, "r2scan_rvv10_gap_without_spin_orbit_coupling_eV": 1.46, "spin_orbit_coupling_included": true, "bare_ionisation_energy_eV": 5.33, "bare_electron_affinity_eV": 3.58}, "fit": "6 cells of AlGaAs₂(001) on 10 of TiS₂(0001), with [1-10] along [1-100], in 100.8 Å² and 216 atoms; the film is strained by +4.6% and +0.6% in the plane and −2.5% along its normal", "values": {"valence_offset_eV": 0.18, "conduction_offset_eV": 1.32, "work_of_separation_J_per_m2": 0.37, "shortest_distance_across_A": 2.41, "interface_dipole_eV": -0.76, "alignment": "staggered (type II), with the lower conduction edge in TiS₂ and the higher valence edge in AlGaAs₂"}, "standard_errors": {"valence_offset_eV": 0.2, "conduction_offset_eV": 0.2, "interface_dipole_eV": 0.2}, "definitions": {"valence_offset_eV": "The film's valence edge less the substrate's.", "conduction_offset_eV": "The film's conduction edge less the substrate's.", "work_of_separation_J_per_m2": "The energy to part the interface into two relaxed slabs, with the film still strained.", "shortest_distance_across_A": "The shortest distance between an atom of the substrate and one of the film.", "interface_dipole_eV": "How far joining raises the film's levels against the substrate's, from where a common vacuum level puts them.", "standard_errors": "Rough allowances for tied endings, a field in a slab, charge in r²SCAN's bands or a semimetal's gap on the k-mesh. They aren't statistical, and leave out the method's own error."}, "search": ["the learned potential PET-MAD, with D3's dispersion, relaxed 32 placings, and has a work of separation of 0.50 J/m² for this one", "TiS₂ ends, before relaxing and in one cell of its face, in S, Ti at 1.4 Å, S at 2.8 Å", "AlGaAs₂(001) is made neutral by a partly filled outer plane, and ends, before relaxing and in 2 cells of its face, in Ga, As₂ at 1.4 Å, Al₂ at 2.8 Å", "AlGaAs₂'s indices are on its ordered cell's axes, and its (001) is the (100) face of its parent zincblende"], "other_endings": [], "bonding": "shortest distance across 2.41 Å (Ga–S, the film's atom first); contacts within 1.17 times their covalent radii and 0.7 Å of both atoms' shortest: Ga–S 3.0 per nm² at 2.41–2.50 Å", "structure": {"cell_A": [[0.0, 5.91, 0.0], [-17.061, 0.0, 0.0], [0.0, 0.0, 56.0]], "symbols": "S Ti S S Ti S S Ti S S Ti S S Ti S S Ti S S Ti S S Ti S S Ti S S Ti S S Ti S S Ti S S Ti S S Ti S S Ti S S Ti S S Ti S S Ti S S Ti S S Ti S S Ti S S Ti S S Ti S S Ti S S Ti S S Ti S S Ti S S Ti S S Ti S S Ti S S Ti S S Ti S S Ti S S Ti S S Ti S S Ti S S Ti S S Ti S S Ti S S Ti S Ga As As Al Al As As Ga Ga As As Al Al As As Ga Ga As As Al Al As As Ga Ga As As Al Al As As Ga Ga As As Al Al As As Ga Ga As As Al Al As As Ga Ga As As Al Al As As Ga Ga As As Al Al As As Ga Ga As As Al Al As As Ga Ga As As Al Al As As Ga Ga As As Al Al As As Ga Ga As As Al Al As As Ga", "substrate_atoms": 120, "positions_from_the_learned_potential_A": [[-11.94, 0.98, 6.73], [-13.65, 5.9, 8.14], [-13.65, 1.97, 9.54], [-11.94, 0.98, 12.45], [-13.65, 0.0, 13.86], [-13.65, 1.97, 15.27], [-11.94, 0.98, 18.18], [-13.65, 0.0, 19.58], [-13.65, 1.97, 20.99], [-11.98, 0.97, 23.91], [-13.63, 5.83, 25.33], [-13.6, 1.91, 26.8], [-13.65, 3.93, 6.73], [-15.36, 2.94, 8.14], [-15.36, 4.92, 9.54], [-13.65, 3.94, 12.45], [-15.35, 2.96, 13.86], [-15.35, 4.93, 15.27], [-13.65, 3.94, 18.18], [-15.35, 2.96, 19.58], [-15.35, 4.93, 20.99], [-13.68, 3.89, 23.94], [-15.37, 3.01, 25.39], [-15.37, 4.93, 26.77], [-8.53, 0.98, 6.73], [-10.24, 5.9, 8.14], [-10.24, 1.97, 9.54], [-8.53, 0.98, 12.45], [-10.24, 0.0, 13.86], [-10.24, 1.97, 15.27], [-8.53, 0.98, 18.18], [-10.24, 0.0, 19.58], [-10.24, 1.97, 20.99], [-8.53, 0.98, 23.87], [-10.23, 0.01, 25.26], [-10.2, 1.97, 26.69], [-10.24, 3.93, 6.73], [-11.95, 2.94, 8.14], [-11.94, 4.92, 9.54], [-10.24, 3.94, 12.45], [-11.94, 2.96, 13.86], [-11.94, 4.93, 15.27], [-10.24, 3.94, 18.18], [-11.94, 2.96, 19.58], [-11.94, 4.93, 20.99], [-10.27, 3.94, 23.85], [-11.9, 2.95, 25.3], [-11.91, 4.89, 26.73], [-5.12, 0.98, 6.73], [-6.83, 5.9, 8.14], [-6.83, 1.97, 9.54], [-5.12, 0.98, 12.45], [-6.82, 0.0, 13.86], [-6.82, 1.97, 15.27], [-5.12, 0.98, 18.18], [-6.82, 0.0, 19.58], [-6.82, 1.97, 20.99], [-5.14, 0.99, 23.87], [-6.82, 5.82, 25.25], [-6.84, 1.96, 26.67], [-6.83, 3.93, 6.73], [-8.54, 2.94, 8.14], [-8.53, 4.92, 9.54], [-6.82, 3.94, 12.45], [-8.53, 2.96, 13.86], [-8.53, 4.93, 15.27], [-6.82, 3.94, 18.18], [-8.53, 2.96, 19.58], [-8.53, 4.93, 20.99], [-6.83, 3.91, 23.84], [-8.59, 2.98, 25.22], [-8.54, 4.91, 26.66], [-1.71, 0.98, 6.73], [-3.42, 5.9, 8.14], [-3.41, 1.97, 9.54], [-1.71, 0.98, 12.45], [-3.41, 0.0, 13.86], [-3.41, 1.97, 15.27], [-1.71, 0.98, 18.18], [-3.41, 0.0, 19.58], [-3.41, 1.97, 20.99], [-1.68, 1.0, 23.9], [-3.42, 0.03, 25.27], [-3.44, 1.98, 26.69], [-3.41, 3.93, 6.73], [-5.12, 2.94, 8.14], [-5.12, 4.92, 9.54], [-3.41, 3.94, 12.45], [-5.12, 2.96, 13.86], [-5.12, 4.93, 15.27], [-3.41, 3.94, 18.18], [-5.12, 2.96, 19.58], [-5.12, 4.93, 20.99], [-3.42, 3.96, 23.84], [-5.07, 2.97, 25.25], [-5.12, 4.92, 26.68], [-15.36, 0.98, 6.73], [-0.0, 5.9, 8.14], [-0.0, 1.97, 9.54], [-15.35, 0.98, 12.45], [0.0, 0.0, 13.86], [-0.0, 1.97, 15.27], [-15.35, 0.98, 18.18], [0.0, 0.0, 19.58], [-0.0, 1.97, 20.99], [-15.35, 1.01, 24.0], [-0.01, 5.88, 25.33], [-0.09, 2.02, 26.78], [-0.0, 3.93, 6.73], [-1.71, 2.94, 8.14], [-1.71, 4.92, 9.54], [-17.06, 3.94, 12.45], [-1.71, 2.96, 13.86], [-1.71, 4.93, 15.27], [-17.06, 3.94, 18.18], [-1.71, 2.96, 19.58], [-1.71, 4.93, 20.99], [-17.03, 3.94, 23.93], [-1.77, 3.0, 25.25], [-1.75, 4.94, 26.71], [-9.63, 5.01, 49.27], [-5.55, 3.38, 49.23], [-8.04, 0.75, 49.24], [-3.95, 2.06, 47.78], [-6.79, 5.02, 47.77], [-8.21, 3.54, 46.38], [-5.36, 0.58, 46.38], [-9.63, 5.01, 45.0], [-6.79, 2.06, 45.0], [-5.37, 3.54, 43.61], [-8.21, 0.58, 43.61], [-3.94, 2.06, 42.23], [-6.79, 5.02, 42.23], [-8.21, 3.54, 40.86], [-5.36, 0.58, 40.86], [-9.63, 5.01, 39.47], [-6.79, 2.06, 39.47], [-5.37, 3.54, 38.08], [-8.21, 0.58, 38.08], [-3.94, 2.06, 36.7], [-6.79, 5.02, 36.7], [-8.21, 3.54, 35.32], [-5.36, 0.58, 35.32], [-9.62, 5.02, 33.91], [-6.79, 2.06, 33.89], [-5.35, 3.55, 32.52], [-8.23, 0.58, 32.52], [-3.91, 2.06, 31.12], [-6.78, 5.02, 31.13], [-8.37, 3.68, 29.75], [-5.2, 0.45, 29.73], [-6.8, 2.05, 29.06], [-3.95, 5.01, 49.27], [-16.92, 3.38, 49.23], [-2.35, 0.75, 49.24], [-15.32, 2.06, 47.78], [-1.1, 5.02, 47.77], [-2.52, 3.54, 46.38], [-16.74, 0.58, 46.38], [-3.94, 5.01, 45.0], [-1.1, 2.06, 45.0], [-16.74, 3.54, 43.61], [-2.52, 0.58, 43.61], [-15.32, 2.06, 42.23], [-1.1, 5.02, 42.23], [-2.52, 3.54, 40.86], [-16.74, 0.58, 40.86], [-3.94, 5.01, 39.47], [-1.1, 2.06, 39.47], [-16.74, 3.54, 38.08], [-2.52, 0.58, 38.08], [-15.32, 2.06, 36.7], [-1.1, 5.02, 36.7], [-2.52, 3.54, 35.32], [-16.74, 0.58, 35.32], [-3.95, 5.01, 33.91], [-1.11, 2.04, 33.92], [-16.75, 3.54, 32.59], [-2.52, 0.56, 32.54], [-15.31, 2.07, 31.22], [-1.08, 4.99, 31.16], [-2.58, 3.63, 29.69], [-16.49, 0.37, 29.84], [-0.9, 2.05, 29.12], [-15.32, 5.01, 49.27], [-11.23, 3.38, 49.23], [-13.72, 0.75, 49.24], [-9.64, 2.06, 47.78], [-12.48, 5.02, 47.77], [-13.9, 3.54, 46.38], [-11.05, 0.58, 46.38], [-15.32, 5.01, 45.0], [-12.47, 2.06, 45.0], [-11.05, 3.54, 43.61], [-13.9, 0.58, 43.61], [-9.63, 2.06, 42.23], [-12.47, 5.02, 42.23], [-13.89, 3.54, 40.86], [-11.05, 0.58, 40.86], [-15.32, 5.01, 39.47], [-12.47, 2.06, 39.47], [-11.05, 3.54, 38.08], [-13.9, 0.58, 38.08], [-9.63, 2.06, 36.7], [-12.47, 5.02, 36.7], [-13.89, 3.54, 35.32], [-11.05, 0.58, 35.32], [-15.32, 5.01, 33.93], [-12.46, 2.07, 33.92], [-11.05, 3.56, 32.54], [-13.88, 0.59, 32.59], [-9.67, 2.06, 31.11], [-12.49, 5.04, 31.16], [-14.13, 3.75, 29.83], [-11.0, 0.49, 29.68], [-12.71, 2.04, 29.08]], "relaxed_positions_A": [[-11.94, 0.98, 6.73], [-13.65, 5.9, 8.14], [-13.65, 1.97, 9.54], [-11.94, 0.98, 12.45], [-13.65, 0.0, 13.86], [-13.65, 1.97, 15.27], [-11.94, 0.98, 18.18], [-13.65, 0.0, 19.58], [-13.65, 1.97, 20.99], [-11.97, 0.97, 23.91], [-13.64, 5.85, 25.34], [-13.61, 1.92, 26.8], [-13.65, 3.93, 6.73], [-15.36, 2.94, 8.14], [-15.36, 4.92, 9.54], [-13.65, 3.94, 12.45], [-15.35, 2.96, 13.86], [-15.35, 4.93, 15.27], [-13.65, 3.94, 18.18], [-15.35, 2.96, 19.58], [-15.35, 4.93, 20.99], [-13.67, 3.9, 23.94], [-15.36, 3.0, 25.37], [-15.37, 4.93, 26.76], [-8.53, 0.98, 6.73], [-10.24, 5.9, 8.14], [-10.24, 1.97, 9.54], [-8.53, 0.98, 12.45], [-10.24, 0.0, 13.86], [-10.24, 1.97, 15.27], [-8.53, 0.98, 18.18], [-10.24, 0.0, 19.58], [-10.24, 1.97, 20.99], [-8.53, 0.98, 23.86], [-10.23, -0.0, 25.27], [-10.2, 1.96, 26.69], [-10.24, 3.93, 6.73], [-11.95, 2.94, 8.14], [-11.94, 4.92, 9.54], [-10.24, 3.94, 12.45], [-11.94, 2.96, 13.86], [-11.94, 4.93, 15.27], [-10.24, 3.94, 18.18], [-11.94, 2.96, 19.58], [-11.94, 4.93, 20.99], [-10.27, 3.93, 23.85], [-11.91, 2.94, 25.31], [-11.91, 4.9, 26.73], [-5.12, 0.98, 6.73], [-6.83, 5.9, 8.14], [-6.83, 1.97, 9.54], [-5.12, 0.98, 12.45], [-6.82, 0.0, 13.86], [-6.82, 1.97, 15.27], [-5.12, 0.98, 18.18], [-6.82, 0.0, 19.58], [-6.82, 1.97, 20.99], [-5.13, 0.99, 23.87], [-6.83, 5.83, 25.24], [-6.85, 1.96, 26.67], [-6.83, 3.93, 6.73], [-8.54, 2.94, 8.14], [-8.53, 4.92, 9.54], [-6.82, 3.94, 12.45], [-8.53, 2.96, 13.86], [-8.53, 4.93, 15.27], [-6.82, 3.94, 18.18], [-8.53, 2.96, 19.58], [-8.53, 4.93, 20.99], [-6.83, 3.91, 23.85], [-8.58, 2.97, 25.22], [-8.53, 4.9, 26.66], [-1.71, 0.98, 6.73], [-3.42, 5.9, 8.14], [-3.41, 1.97, 9.54], [-1.71, 0.98, 12.45], [-3.41, 0.0, 13.86], [-3.41, 1.97, 15.27], [-1.71, 0.98, 18.18], [-3.41, 0.0, 19.58], [-3.41, 1.97, 20.99], [-1.68, 0.99, 23.89], [-3.43, 0.03, 25.27], [-3.43, 1.98, 26.7], [-3.41, 3.93, 6.73], [-5.12, 2.94, 8.14], [-5.12, 4.92, 9.54], [-3.41, 3.94, 12.45], [-5.12, 2.96, 13.86], [-5.12, 4.93, 15.27], [-3.41, 3.94, 18.18], [-5.12, 2.96, 19.58], [-5.12, 4.93, 20.99], [-3.41, 3.95, 23.85], [-5.08, 2.98, 25.25], [-5.13, 4.92, 26.68], [-15.36, 0.98, 6.73], [-0.0, 5.9, 8.14], [-0.0, 1.97, 9.54], [-15.35, 0.98, 12.45], [0.0, 0.0, 13.86], [0.0, 1.97, 15.27], [-15.35, 0.98, 18.18], [0.0, 0.0, 19.58], [0.0, 1.97, 20.99], [-15.36, 1.01, 24.0], [-0.02, 5.88, 25.32], [-0.08, 2.01, 26.77], [-0.0, 3.93, 6.73], [-1.71, 2.94, 8.14], [-1.71, 4.92, 9.54], [-17.06, 3.94, 12.45], [-1.71, 2.96, 13.86], [-1.71, 4.93, 15.27], [-17.06, 3.94, 18.18], [-1.71, 2.96, 19.58], [-1.71, 4.93, 20.99], [-17.04, 3.94, 23.92], [-1.76, 2.99, 25.25], [-1.74, 4.93, 26.7], [-9.63, 5.02, 49.27], [-5.55, 3.38, 49.23], [-8.03, 0.75, 49.24], [-3.95, 2.07, 47.78], [-6.79, 5.02, 47.77], [-8.21, 3.54, 46.38], [-5.36, 0.59, 46.38], [-9.63, 5.02, 45.0], [-6.78, 2.06, 45.0], [-5.36, 3.54, 43.61], [-8.21, 0.59, 43.61], [-3.94, 2.06, 42.23], [-6.79, 5.02, 42.23], [-8.21, 3.54, 40.85], [-5.36, 0.59, 40.85], [-9.63, 5.02, 39.47], [-6.78, 2.06, 39.47], [-5.36, 3.54, 38.08], [-8.21, 0.59, 38.08], [-3.94, 2.06, 36.7], [-6.79, 5.02, 36.7], [-8.21, 3.54, 35.32], [-5.36, 0.59, 35.32], [-9.62, 5.02, 33.92], [-6.79, 2.07, 33.91], [-5.35, 3.54, 32.53], [-8.22, 0.59, 32.52], [-3.91, 2.06, 31.13], [-6.78, 5.02, 31.14], [-8.36, 3.69, 29.73], [-5.19, 0.45, 29.73], [-6.79, 2.06, 29.08], [-3.94, 5.02, 49.27], [-16.92, 3.38, 49.23], [-2.35, 0.75, 49.24], [-15.32, 2.07, 47.78], [-1.1, 5.02, 47.77], [-2.52, 3.54, 46.38], [-16.73, 0.59, 46.38], [-3.94, 5.02, 45.0], [-1.1, 2.06, 45.0], [-16.74, 3.54, 43.61], [-2.52, 0.59, 43.61], [-15.32, 2.06, 42.23], [-1.1, 5.02, 42.23], [-2.52, 3.54, 40.85], [-16.74, 0.59, 40.85], [-3.94, 5.02, 39.47], [-1.1, 2.06, 39.47], [-16.74, 3.54, 38.08], [-2.52, 0.59, 38.08], [-15.32, 2.06, 36.7], [-1.1, 5.02, 36.7], [-2.52, 3.54, 35.32], [-16.74, 0.59, 35.32], [-3.95, 5.01, 33.92], [-1.11, 2.05, 33.94], [-16.75, 3.53, 32.6], [-2.52, 0.57, 32.55], [-15.32, 2.07, 31.23], [-1.08, 4.99, 31.17], [-2.58, 3.63, 29.69], [-16.49, 0.37, 29.83], [-0.9, 2.05, 29.13], [-15.32, 5.02, 49.27], [-11.23, 3.38, 49.23], [-13.72, 0.75, 49.24], [-9.63, 2.07, 47.78], [-12.48, 5.02, 47.77], [-13.9, 3.54, 46.38], [-11.05, 0.59, 46.38], [-15.32, 5.02, 45.0], [-12.47, 2.06, 45.0], [-11.05, 3.54, 43.61], [-13.89, 0.59, 43.61], [-9.63, 2.06, 42.23], [-12.47, 5.02, 42.23], [-13.89, 3.54, 40.85], [-11.05, 0.59, 40.85], [-15.32, 5.02, 39.47], [-12.47, 2.06, 39.47], [-11.05, 3.54, 38.08], [-13.89, 0.59, 38.08], [-9.63, 2.06, 36.7], [-12.47, 5.02, 36.7], [-13.89, 3.54, 35.32], [-11.05, 0.59, 35.32], [-15.31, 5.02, 33.94], [-12.46, 2.08, 33.94], [-11.05, 3.56, 32.55], [-13.88, 0.59, 32.6], [-9.67, 2.07, 31.13], [-12.49, 5.04, 31.17], [-14.14, 3.76, 29.82], [-11.0, 0.49, 29.69], [-12.69, 2.05, 29.12]], "largest_force_eV_per_A": 0.037}, "notes_on_the_results": {"warnings": ["AlGaAs₂'s bare levels, and so the dipole, are those of its partly filled plane, and may be far from a real surface's. So may the line-up, where the crystals hardly bond.", "In r²SCAN's narrower gaps the two crystals' bands overlap, so charge that passes between them may make the offsets too small.", "Alone, the slab of AlGaAs₂ has rearranged, moving an atom of Ga by 1.2 Å, much as in the joined cell. Its bare levels are that slab's, and the work is measured against it."]}, "run_times": ["structure search with the learned potential PET-MAD and D3 (216 atoms): 241 s on 16 vCPUs (Intel Xeon).", "r²SCAN+rVV10 potentials and edges of a bulk crystal in our DFT code, 2 runs (3 to 4 atoms): 7 to 9 s each on 16 vCPUs (Intel Xeon).", "HSE06 band edges of a bulk crystal in our DFT code, 2 runs (3 to 4 atoms): 9 to 12 s each on 16 vCPUs (AMD EPYC, Intel Xeon).", "r²SCAN+rVV10 relaxation of a slab in our DFT code, 3 runs (96 to 216 atoms): 47 to 561 s each on 16 vCPUs (AMD EPYC).", "r²SCAN+rVV10 single point of a slab in our DFT code, 3 runs (96 to 216 atoms): 39 to 486 s each on 16 vCPUs (AMD EPYC, Intel Xeon)."]}